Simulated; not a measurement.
{"formula": "FrPt2Te3", "space_group": "R-3m", "property": "orbital make-up of the electronic states", "method": {"name": "r²SCAN+rVV10, with Löwdin's projections of the states", "program": "our DFT code", "known_error": "In our tests on 61 crystals, our DFT code and VASP agreed within 0.05 eV on a centre and 1 point on a share nine times in ten, but another choice of orbitals often changes a share by 10 to 60% of itself, and typically moves a centre by 0.1 eV, or by 0.3 for an early metal's d and 0.7 for a metal's p."}, "notes": ["Our DFT code projects the states on free atoms' orbitals, made orthogonal by Löwdin's method, and our own script averages over energy, so counts and shares are approximate.", "A shell's centre is the mean energy of the middle 80% of its filled states, over all its element's atoms, and its marks are the means around their 10% and 90% points. Its count includes its share of the bonds, so a formally empty shell has one too.", "Energies are from the valence-band top, and states are counted down to −12 eV, or −17 for Te 5s and Te 5p. A shell may have gaps between its marks, so its centre is a mean and needn't be a level. Weight in a distant band can pull a mark far out, and the centre too.", "The shares of the highest filled and the lowest empty state are means over any states that are degenerate with them. Those within 0.3 eV can differ, since a flatter band nearby can outweigh that state.", "The rest of the states lies in shells that aren't named, such as most elements' outer s, or in no orbital, as between the atoms. Most metals' empty p shells aren't projected on, so their neighbours' counts and shares take in part of that weight.", "These states are calculated without spin–orbit coupling, which would split Pt 5d and Te 5p.", "The remaining notes are on the crystal's structure and ground state.", "Nearly all the compounds of Fr from which the hull is built are copies of like elements' compounds, so a missing competing phase is likelier than usual.", "Without spin–orbit coupling, a narrow gap in r²SCAN+rVV10 of a compound of Sb, Te, Hg or Tl can be too wide as well as too narrow.", "With spin–orbit coupling a gap in r²SCAN+rVV10 is usually too narrow, so it needn't be nearer the real one than the gap without."], "structure": {"cell": {"a": 7.957, "c": 21.814}, "sites": [["Fr", "6c", 0, 0, 0.2069], ["Pt", "3a", 0, 0, 0], ["Pt", "9e", 0.5, 0, 0], ["Te", "18h", 0.1621, 0.8379, 0.6064]], "relaxed_in": "r²SCAN+rVV10", "starting_structure": "a guess, made by putting other elements into another crystal's structure, with its cell estimated from like compounds, by learned potentials and a fit to DFT's volumes"}, "values": {"filled_shells": {"Pt 5d": {"electrons_per_atom": 9.0, "centre_eV": -2.85, "lower_mark_eV": -4.9, "upper_mark_eV": -1.2}, "Te 5s": {"electrons_per_atom": 1.8, "centre_eV": -11.32, "lower_mark_eV": -12.4, "upper_mark_eV": -7.2}, "Te 5p": {"electrons_per_atom": 4.3, "centre_eV": -2.86, "lower_mark_eV": -5.3, "upper_mark_eV": -0.5}}, "shares_within_0.3_eV_of_the_valence_band_top_percent": {"Te 5p": 79, "Pt 5d": 15, "the rest": 5}, "shares_within_0.3_eV_of_the_conduction_band_bottom_percent": {"Te 5p": 60, "Pt 5d": 28, "Te 5s": 4, "the rest": 7}, "shares_of_the_highest_filled_state_percent": {"Te 5p": 80, "Pt 5d": 16, "the rest": 3}, "shares_of_the_lowest_empty_state_percent": {"Te 5p": 58, "Pt 5d": 31, "Te 5s": 5, "the rest": 6}}, "ground_state": {"method": "r²SCAN+rVV10", "program": "our DFT code", "energy_above_hull_meV_per_atom": 0, "magnetic_order": "none"}, "run_times": {"this_property": ["Our DFT code, r²SCAN+rVV10 single point with density of states (12 atoms, 4×4×4 k-mesh, 9×9×9 k-mesh for the density of states): 63 s on 16 vCPUs (Intel Xeon)."]}}